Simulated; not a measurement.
{"formula": "Y3Rh2In4", "space_group": "P-6", "property": "Bader charges", "method": {"name": "r²SCAN, with Bader's analysis of the density", "program": "our DFT code", "known_error": "In our tests on over 100 crystals, our DFT code's and VASP's mean charges of an element differed by 0.01 e in the median, and by about 0.3 e at most, in perchlorates, where our DFT code's match a calculation with all the electrons."}, "notes": ["Sites are numbered by element in the order of the structure's list, and are given only where an element's atoms differ by 0.05 e or more.", "A Bader charge is not an oxidation state: in a salt it's usually smaller, and in an alloy it also counts how the atoms share the space.", "Our own script averages the atoms' charges, and gives any maximum of the density on a bond between two like atoms of a non-metal or metalloid to those atoms.", "Electrons between the atoms, as in an electride, count as an atom's unless the density has a maximum there."], "structure": {"cell": {"a": 7.811, "c": 3.819}, "sites": [["Y", "3j", 0.0313, 0.4146, 0], ["Rh", "1a", 0, 0, 0], ["Rh", "1d", "1/3", "2/3", 0.5], ["In", "1f", "2/3", "1/3", 0.5], ["In", "3k", 0.0016, 0.7463, 0.5]], "relaxed_in": "r²SCAN", "starting_structure": "a guess, made by putting other elements into another crystal's structure, and relaxing or resizing it with learned potentials"}, "values": {"mean_charges_e": {"Y": 1.62, "Rh": -1.55, "In": -0.44}, "charges_of_unlike_sites_e": {"Rh1": -1.27, "Rh2": -1.83, "In1": -1.11, "In2": -0.22}, "mean_basin_volumes_Å3": {"Y": 16.3, "Rh": 25.0, "In": 25.7}}, "ground_state": {"method": "r²SCAN", "program": "our DFT code", "energy_above_hull_meV_per_atom": 0, "magnetic_order": "none"}, "run_times": {"this_property": ["Our DFT code, r²SCAN single point with Bader charges (9 atoms, 637 k-points): 39 s on 4 vCPUs (AMD EPYC)."]}}